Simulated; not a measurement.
{"series": "Core-level shifts of C in silicon", "what_changes": "its site, its partner and the charge", "about": "These values are gathered from the members' own records, and the series may have further members that aren't given here. A pair of members is compared in the methods that have both. The methods disagree on it if two put it in opposite orders, each by more than any stated margin, and it's otherwise too close to tell if one is within that margin. Signs are counted likewise. A percentage is null where the mean size is within the margin. Agreement between methods doesn't show that they're right.", "quantities": [{"quantity": "its C 1s shift, against the line of C_Si(0) in the same crystal, in eV", "methods_and_checks": ["Each is a ΔSCF shift in VASP, with a whole core hole, on r²SCAN's structure in a cell of 216 sites, and is positive for a higher binding energy. A small v is a vacancy. This method missed its lab check: r²SCAN's shifts of hosts' atoms were a mean 56% off those measured for the same bonds at surfaces, at interfaces and in films, mostly too large at charged defects and too small at neutral ones, and its shifts of guests were 89% off. That of Si–H in silicon had the wrong sign, and no metal's line was checked. With one k-point, atoms that should be alike beside a deep defect in silicon can differ in their places and shifts, and the most shifted of them is the one given. "], "members": [{"member": "Al_Si–C_Si(-1)", "note": "The C has 3 Si at 1.97 Å and 1 Al at 2.09 Å.", "r²SCAN": -0.9, "HSE06": -0.92, "PBEsol": -0.84}, {"member": "Al_Si–C_i(-1)", "note": "The C has 3 Si at 1.76 to 1.80 Å.", "r²SCAN": -2.87, "HSE06": -3.01, "PBEsol": -2.65}, {"member": "As_Si–C_Si(-1)", "note": "The C has 3 Si at 1.87 to 1.88 Å.", "r²SCAN": -2.19, "HSE06": -2.32, "PBEsol": -1.95}, {"member": "As_Si–C_i(+1)", "note": "The C has 3 Si at 1.74 to 1.82 Å.", "r²SCAN": -2.05, "HSE06": -2.15, "PBEsol": -1.92}, {"member": "As_Si–C_i(-1)", "note": "The C has 2 Si at 1.81 to 1.82 Å and 1 As at 1.88 Å.", "r²SCAN": -2.56, "HSE06": -2.71, "PBEsol": -2.32}, {"member": "Au_Si–C_Si(+1)", "note": "The C has 3 Si at 1.93 to 1.96 Å and 1 Au at 2.21 Å. With the hole the lowest empty level lies only 0.17 eV in PBEsol above the highest filled one, at this k-point. So some charge may have fallen towards that hole, or another final state may lie close by, and this shift is less sure.", "r²SCAN": -0.46, "HSE06": -0.47, "PBEsol": -0.39}, {"member": "B_Si–C_i(+1)", "note": "The C has 1 B at 1.42 Å and 3 Si at 2.04 to 2.05 Å.", "r²SCAN": 0.23, "HSE06": 0.22, "PBEsol": 0.16}, {"member": "B_Si–C_i(-1)", "note": "The C has 1 B at 1.48 Å and 2 Si at 1.83 Å.", "r²SCAN": -2.76, "HSE06": -2.96, "PBEsol": -2.51}, {"member": "Bi_Si–C_Si(+1)", "note": "The C has 3 Si at 1.99 Å and 1 Bi at 2.40 Å. With the hole the lowest empty level lies only 0.20 eV in r²SCAN and 0.08 eV in PBEsol above the highest filled one, at this k-point, and the far atoms feel only part of the charge that they do of a hole in the perfect crystal (74% in PBEsol). So some charge may have fallen towards that hole, or another final state may lie close by, and this shift is less sure.", "r²SCAN": 0.25, "HSE06": 0.3, "PBEsol": 0.23}, {"member": "Bi_Si–C_Si(-1)", "note": "The C has 3 Si at 1.88 to 1.90 Å.", "r²SCAN": -1.97, "HSE06": -2.08, "PBEsol": -1.73}, {"member": "Bi_Si–C_i(+1)", "note": "The C has 3 Si at 1.74 to 1.81 Å.", "r²SCAN": -2.17, "HSE06": -2.26, "PBEsol": -2.03}, {"member": "C_Si–Cl_i(+1)", "note": "The C has 4 Si at 1.93 to 2.03 Å.", "r²SCAN": 0.28, "HSE06": 0.28, "PBEsol": 0.25}, {"member": "C_Si–Cl_i(-1)", "note": "The C has 3 Si at 1.89 to 1.90 Å.", "r²SCAN": -2.32, "HSE06": -2.42, "PBEsol": -2.06}, {"member": "C_Si–F_i(+1)", "note": "The C has 4 Si at 1.93 to 2.04 Å.", "r²SCAN": 0.3, "HSE06": 0.31, "PBEsol": 0.28}, {"member": "C_Si–F_i(-1)", "note": "The C has 4 Si at 1.97 to 2.07 Å and 1 F at 2.46 Å.", "r²SCAN": -0.72, "HSE06": -0.72, "PBEsol": -0.66}, {"member": "C_Si–Ga_Si(-1)", "note": "The C has 3 Si at 1.97 Å and 1 Ga at 2.15 Å.", "r²SCAN": -0.83, "HSE06": -0.85, "PBEsol": -0.76}, {"member": "C_Si–H_i(-1)", "note": "The C has 1 H at 1.14 Å and 3 Si at 1.95 to 1.96 Å.", "r²SCAN": -1.12, "HSE06": -1.2, "PBEsol": -1.02}, {"member": "C_Si–In_Si(-1)", "note": "The C has 3 Si at 1.95 Å and 1 In at 2.31 Å.", "r²SCAN": -1.02, "HSE06": -1.04, "PBEsol": -0.93}, {"member": "C_Si–N_Si(-1)", "note": "The C has 3 Si at 1.86 to 1.87 Å.", "r²SCAN": -2.15, "HSE06": -2.27, "PBEsol": -1.98}, {"member": "C_Si–N_i(-1)", "note": "The C has 4 Si at 1.94 to 2.02 Å.", "r²SCAN": -0.74, "HSE06": -0.76, "PBEsol": -0.68}, {"member": "C_Si–Ni_i(0)", "note": "The C has 4 Si at 2.00 to 2.02 Å.", "r²SCAN": -0.14, "HSE06": -0.13, "PBEsol": -0.13}, {"member": "C_Si–O_i(0)", "note": "The C has 4 Si at 1.95 to 2.03 Å.", "r²SCAN": -0.19, "HSE06": -0.2, "PBEsol": -0.18}, {"member": "C_Si–Pt_Si(0)", "note": "The C has 3 Si at 1.94 to 1.96 Å and 1 Pt at 2.17 Å.", "r²SCAN": -0.66, "HSE06": -0.68, "PBEsol": -0.57}, {"member": "C_Si–S_Si(0)", "note": "The C has 3 Si at 1.86 to 1.87 Å.", "r²SCAN": -1.96, "HSE06": -2.08, "PBEsol": -1.76}, {"member": "C_Si–Sb_Si(-1)", "note": "The C has 3 Si at 1.87 to 1.89 Å.", "r²SCAN": -2.11, "HSE06": -2.24, "PBEsol": -1.86}, {"member": "C_Si–Sn_Si(0)", "note": "The C has 3 Si at 1.98 Å and 1 Sn at 2.28 Å.", "r²SCAN": -0.29, "HSE06": -0.28, "PBEsol": -0.26}, {"member": "C_Si–Te_Si(0)", "note": "The C has 3 Si at 1.87 to 1.88 Å.", "r²SCAN": -1.93, "HSE06": -2.04, "PBEsol": -1.71}, {"member": "C_Si–Zn_Si(-2)", "note": "The C has 3 Si at 1.93 Å and 1 Zn at 2.17 Å.", "r²SCAN": -1.5, "HSE06": -1.55, "PBEsol": -1.38}, {"member": "C_Si–v_Si(-2)", "note": "The C has 3 Si at 1.86 to 1.87 Å. In the search for starts, another spin was too close to this closed shell to tell which is lower.", "r²SCAN": -2.39, "HSE06": -2.5, "PBEsol": -2.22}, {"member": "C_i(0)", "note": "The C has 3 Si at 1.73 to 1.81 Å.", "r²SCAN": -2.44, "HSE06": -2.55, "PBEsol": -2.27}, {"member": "C_i–F_i(-1)", "note": "The C has 3 Si at 1.76 to 1.82 Å.", "r²SCAN": -2.89, "HSE06": -3.03, "PBEsol": -2.64}, {"member": "C_i–H_i(+1)", "note": "The C has 1 H at 1.10 Å and 3 Si at 1.80 to 1.92 Å.", "r²SCAN": -0.46, "HSE06": -0.49, "PBEsol": -0.51}, {"member": "C_i–H_i(-1)", "note": "The C has 1 H at 1.10 Å and 3 Si at 1.88 to 1.89 Å.", "r²SCAN": -1.47, "HSE06": -1.58, "PBEsol": -1.39}, {"member": "C_i–N_i(-1)", "note": "The C has 3 Si at 1.77 to 1.80 Å.", "r²SCAN": -3.3, "HSE06": -3.46, "PBEsol": -3.01}, {"member": "C_i–O_i(0)", "note": "The C has 3 Si at 1.76 to 1.78 Å.", "r²SCAN": -2.73, "HSE06": -2.86, "PBEsol": -2.51}, {"member": "Ga_Si–C_i(-1)", "note": "The C has 3 Si at 1.75 to 1.81 Å.", "r²SCAN": -2.88, "HSE06": -3.01, "PBEsol": -2.65}, {"member": "Ge_Si–C_i(0)", "note": "The C has 3 Si at 1.73 to 1.81 Å.", "r²SCAN": -2.45, "HSE06": -2.56, "PBEsol": -2.29}, {"member": "In_Si–C_i(-1)", "note": "The C has 3 Si at 1.76 to 1.78 Å.", "r²SCAN": -2.93, "HSE06": -3.06, "PBEsol": -2.7}, {"member": "N_Si–C_i(+1)", "note": "The C has 4 Si at 1.86 to 2.04 Å.", "r²SCAN": 0.33, "HSE06": 0.35, "PBEsol": 0.27}, {"member": "N_Si–C_i(-1)", "note": "The C has 4 Si at 1.94 to 2.00 Å.", "r²SCAN": -0.78, "HSE06": -0.82, "PBEsol": -0.69}, {"member": "Sb_Si–C_i(+1)", "note": "The C has 3 Si at 1.73 to 1.81 Å.", "r²SCAN": -2.15, "HSE06": -2.25, "PBEsol": -2.01}, {"member": "Sb_Si–C_i(-1)", "note": "The C has 3 Si at 1.77 to 1.79 Å.", "r²SCAN": -2.95, "HSE06": -3.11, "PBEsol": -2.68}, {"member": "Sn_Si–C_i(0)", "note": "The C has 3 Si at 1.74 to 1.79 Å.", "r²SCAN": -2.54, "HSE06": -2.65, "PBEsol": -2.36}, {"member": "Te_Si–C_i(+2)", "note": "The C has 4 Si at 1.80 to 1.95 Å.", "r²SCAN": -0.47, "HSE06": -0.48, "PBEsol": -0.44}], "agreement": {"margin": 0.1, "all methods": {"on_each_member's_sign": {"agree": 44, "disagree": 0}, "on_each_pair's_order": {"agree": 868, "disagree": 0, "too_close_to_tell": 78}}, "HSE06 against r²SCAN": {"on_each_member's_sign": {"agree": 44, "disagree": 0}, "on_each_pair's_order": {"agree": 879, "disagree": 0, "too_close_to_tell": 67}, "mean_difference": -0.0736, "mean_absolute_difference_as_percent_of_the_mean_size": 4.9, "mean_absolute_difference_in_changes_between_members_as_percent_of_their_mean_size": 5.6}, "PBEsol against r²SCAN": {"on_each_member's_sign": {"agree": 44, "disagree": 0}, "on_each_pair's_order": {"agree": 874, "disagree": 0, "too_close_to_tell": 72}, "mean_difference": 0.127, "mean_absolute_difference_as_percent_of_the_mean_size": 8.7, "mean_absolute_difference_in_changes_between_members_as_percent_of_their_mean_size": 9.4}}}]}